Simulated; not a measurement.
{"formula": "Sr2Si2O5(OH)2·H2O", "space_group": "Fdd2", "property": "effective masses", "method": {"name": "r²SCAN without spin–orbit coupling or phonons, as the bare bands' conductivity masses, averaged over each edge's carriers at 300 K", "program": "The DFT code and BoltzTraP2 26.3.1", "known_error": "We have no test on bands as narrow as its holes', whose masses depend strongly on the functional, and whose real carriers often hop as small polarons, while in our tests the electrons' masses of 12 semiconductors were 8% off HSE06's."}, "notes": ["A carrier's mass is the harmonic mean over directions.", "The distance to the next band is the least at one k-point, among the states within 0.1 eV of the edge.", "A density-of-states mass gives the effective density of states at 300 K, and can lie under the conductivity mass where a band isn't parabolic.", "The remaining notes are on the crystal's structure and ground state.", "The gap in r²SCAN is typically 20 to 30% too narrow, by our tests."], "structure": {"cell": {"a": 11.617, "b": 20.49, "c": 6.151}, "sites": [["Sr", "16b", 0.0833, 0.1761, 0], ["H", "16b", 0.0144, 0.3236, 0.9739], ["H", "16b", 0.0433, 0.0291, 0.0808], ["Si", "16b", 0.0826, 0.0658, 0.4941], ["O", "8a", 0, 0, 0.5068], ["O", "8a", 0, 0, 0.9808], ["O", "16b", 0.0253, 0.1228, 0.6369], ["O", "16b", 0.0442, 0.2916, 0.8597], ["O", "16b", 0.1123, 0.0834, 0.2473]], "relaxed_in": "r²SCAN", "starting_structure": "a guess, made by putting other elements into another crystal's structure, and relaxing or resizing it with learned potentials"}, "values": {"electron_mass_mₑ": 0.47, "electron_masses_by_direction_mₑ": {"along b": 0.46, "along a": 0.47, "along c": 0.47}, "electron_density_of_states_mass_mₑ": 0.46, "effective_density_of_conduction_states_at_300_K_per_cm3": 7.9e+18, "conduction_bottom_at": "Γ", "distance_to_the_next_conduction_band_eV": 1.67, "hole_mass_mₑ": 7.8, "hole_masses_by_direction_mₑ": {"along a": 5.7, "along c": 7.9, "along b": 12}, "hole_density_of_states_mass_mₑ": 6.0, "effective_density_of_valence_states_at_300_K_per_cm3": 3.7e+20, "valence_top_at": "Γ", "distance_to_the_next_valence_band_eV": 0.0}, "ground_state": {"method": "r²SCAN", "program": "dft", "energy_above_hull_meV_per_atom": 0, "magnetic_order": "none"}, "run_times": {"this_property": ["r²SCAN single point with band energies, 5 runs (32 atoms, 32 k-points): from 12 s (bands at 42 k-points) to 1.7 min (bands at 320 k-points) on 16 vCPUs, summing to 3.0 min.", "BoltzTraP2, band interpolation and Boltzmann transport (32 atoms, 8 bands, 202 irreducible k-points): 4 s on 4 vCPUs (AMD EPYC).", "Together these used 48 vCPU-minutes."]}}